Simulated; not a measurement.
{"formula": "Ca3SiN3F", "space_group": "C2/c", "property": "orbital make-up of the electronic states", "method": {"name": "r²SCAN, with Löwdin's projections of the states", "program": "our DFT code", "known_error": "In our tests on 61 crystals, our DFT code and VASP agreed within 0.05 eV on a centre and 1 point on a share nine times in ten, but another choice of orbitals often changes a share by 10 to 60% of itself, and typically moves a centre by 0.1 eV, or by 0.3 for an early metal's d and 0.7 for a metal's p."}, "notes": ["Our DFT code projects the states on free atoms' orbitals, made orthogonal by Löwdin's method, and our own script averages over energy, so counts and shares are approximate.", "A shell's centre is the mean energy of the middle 80% of its filled states, over all its element's atoms, and its marks are the means around their 10% and 90% points. Its count includes its share of the bonds, so a formally empty shell has one too.", "What a shell has below the lowest energy that is counted, as in the 2s bands of N, O and F, is left out, so its count can be short.", "Energies are from the valence-band top, and states are counted down to −12 eV. A shell may have gaps between its marks, so its centre is a mean and needn't be a level. Weight in a distant band can pull a mark far out, and the centre too.", "The shares of the highest filled and the lowest empty state are means over any states that are degenerate with them. Those within 0.3 eV can differ, since a flatter band nearby can outweigh that state.", "The empty d shell of Ca is projected on for the shares, and not for the counts.", "The d shell of Ca is wide enough to take in part of the neighbours' states, so its weight in the filled states can be too high.", "The remaining notes are on the crystal's structure and ground state.", "The gap in r²SCAN is typically 20 to 30% too narrow, by our tests."], "caution": "Some of these results are doubtful; see the notes after them.", "values": {"filled_shells": {"Si 3p": {"electrons_per_atom": 1.1, "centre_eV": -3.9, "lower_mark_eV": -6.3, "upper_mark_eV": -2.0}, "N 2p": {"electrons_per_atom": 4.7, "centre_eV": -1.88, "lower_mark_eV": -4.8, "upper_mark_eV": -0.4}, "F 2p": {"electrons_per_atom": 5.8, "centre_eV": -5.99, "lower_mark_eV": -6.2, "upper_mark_eV": -5.7}}, "shares_within_0.3_eV_of_the_valence_band_top_percent": {"N 2p": 84, "Ca 3d": 13, "the rest": 3}, "shares_within_0.3_eV_of_the_conduction_band_bottom_percent": {"Ca 3d": 27, "N 2p": 4, "Si 3p": 1, "F 2p": 1, "the rest": 68}, "shares_of_the_highest_filled_state_percent": {"N 2p": 87, "Ca 3d": 11, "the rest": 3}, "shares_of_the_lowest_empty_state_percent": {"Ca 3d": 21, "N 2p": 1, "Si 3p": 1, "the rest": 77}}, "structure": {"cell": {"a": 5.193, "b": 10.361, "c": 16.271, "beta": 91.38}, "sites": [["Ca", "8f", 0.2343, 0.0131, 0.312], ["Ca", "8f", 0.2355, 0.311, 0.8725], ["Ca", "8f", 0.2433, 0.3954, 0.4757], ["Si", "8f", 0.2357, 0.305, 0.3107], ["N", "4e", 0, 0.23, 0.25], ["N", "4e", 0, 0.7963, 0.25], ["N", "8f", 0.1957, 0.4681, 0.3362], ["N", "8f", 0.2374, 0.293, 0.6023], ["F", "8f", 0.2342, 0.1055, 0.9735]], "relaxed_in": "r²SCAN", "starting_structure": "a guess, made by putting other elements into another crystal's structure, and relaxing or resizing it with learned potentials"}, "ground_state": {"method": "r²SCAN", "program": "our DFT code", "energy_above_hull_meV_per_atom": 0, "magnetic_order": "none"}, "notes_on_the_results": {"notes": ["The rest of the states lies in shells that aren't named, such as most elements' outer s, or in no orbital, as between the atoms. At the conduction-band bottom it is so large that the named shells are a poor description. Most metals' empty p shells aren't projected on, so their neighbours' counts and shares take in part of that weight."]}, "run_times": {"this_property": ["Our DFT code, r²SCAN single point with density of states, 2 runs (32 atoms, 108 k-points, 576-point k-mesh for the density of states): 81 to 93 s each on 16 vCPUs (AMD EPYC).", "Of these, the runs added for the analysis of the shells (methods run: r²SCAN) used 25 vCPU-minutes.", "Of these, the runs added for the analysis of the band edges (methods run: r²SCAN) used 22 vCPU-minutes.", "A calculation may also rest on runs that weren't added for it."]}}